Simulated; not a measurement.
{"property": "nucleation of a metal on a surface: a small cluster, flat against heaped", "metal": "Rh", "atoms": 4, "substrate": "bare WC(0001), ending in W", "series": ["Rh clusters on bare WC(0001), ending in W, by the number of atoms", "Clusters of 4 atoms on bare WC(0001), ending in W, by the metal", "Clusters of 4 Rh atoms, by the substrate"], "slab": "The slab was cut from the bulk crystal, with 7 atomic layers, and W outermost on both sides. The lowest 3 are held at the bulk's places. Its cell has 84 atoms.", "method": "Plane-wave PAW DFT, with a dipole correction, a 3×3 k-mesh and 0.15 eV of Gaussian smearing, from which the energies are extrapolated to none. r²SCAN+rVV10 (cutoff 450 eV) chose the structures. RPBE (420 eV) and PBEsol (420 eV) relaxed those again wherever they give a value, with no wider search. All are on r²SCAN+rVV10's lattice. In the DFT code each final energy had a search for lower electronic states with collinear spins, which doesn't try every magnetic order. There is no spin–orbit, zero-point or thermal term, and no vibrations were calculated. The free atom is in each method's lowest state, which needn't be the real atom's.", "search": "The learned potentials PET-MAD-S v1.6.0 and PET-OMat-S v1.0.0 (with D3) and a third one relaxed 450 random, grown and altered starts, and any that split or came within 4.3 Å of its periodic image was dropped. r²SCAN+rVV10 at 450 eV on a 2×2 k-mesh shifted off Γ began to relax 18 of their low structures, and went on with 4, of which 2 had the full settings. A potential also chose some of the relaxations' steps, but every structure here ends on DFT's own forces (at most 0.06 eV/Å, or 0.08 in the other relaxed methods).", "definitions": "A cluster is heaped if an atom sits on top of others, or stands over 1.2 Å above one and clearly further from the slab, so an upright one counts. Any other is called flat, and can be tilted, puckered or even three-dimensional. Either may be a saddle. One under which a bond of the slab has parted counts apart, as reacted. Reactions, alloying and defects weren't searched for. But for their difference, the energies are of the lower of flat and heaped, and a positive binding is a gain.", "known_errors": "This method missed our own marks against measurements. In r²SCAN+rVV10, dimers' binding on metals had a median error of 47% (0.09 eV; always guessing the measured median gives 34%), too strong in 6 of 14, with the right sign in 10 of 11 changes over 0.1 eV. Lone atoms' binding, nearly all on metals, had a median error of 26% (0.53 eV; always guessing the measured median gives 15%), too strong in 21 of 26, with the right sign in 48 of 62 changes over 0.1 eV. Whether the flat cluster of six is the lower gave the observed wetting in 50 of 59 pairs, and wrongly said 'wets' in 9 and 'does not wet' in 0, while guessing that metals alone are wetted gets 50. No nitride, silica or passivated face was among these. A search of twice the effort from another seed, on 25 random pairs of this sort, ended over 0.1 eV lower for 8 of 129 structures and as much higher for 1 (by at most 1.2 eV, or 11% of that one's binding against free atoms). It found 6 forms that the first hadn't, and missed 3. With a denser mesh (and a metal one layer thicker) or a wider sheet, the binding per atom of 12 clusters of four against free atoms moved by at most 0.09 eV (2%). Heaped less flat moved by at most 0.11 eV (10% of its mean size), but for one case whose new search missed the lowest heap, by 2.0 eV.", "doubts": ["Some of these results are doubtful; see the notes after them."], "energies_eV": {"heaped less flat, for the whole cluster (positive if flat is lower)": {"r²SCAN+rVV10": 3.11, "RPBE": 2.84, "PBEsol": 3.01}, "binding per atom, against lone adatoms": {"r²SCAN+rVV10": 0.25, "RPBE": 0.17, "PBEsol": 0.23}, "binding of the last atom, against a lone adatom": {"r²SCAN+rVV10": 0.37, "RPBE": 0.26, "PBEsol": 0.34}, "energy per atom over the bulk metal": {"r²SCAN+rVV10": -0.33, "RPBE": -0.52, "PBEsol": -0.29}, "binding per atom, against free atoms": {"r²SCAN+rVV10": 6.12, "RPBE": 5.51, "PBEsol": 6.97}, "binding against two clusters, of 2 and 2 atoms": {"r²SCAN+rVV10": 0.79, "RPBE": 0.64, "PBEsol": 0.74}}, "agreement_on_the_sign": {"heaped less flat, for the whole cluster (positive if flat is lower)": "all 3 methods agree", "binding per atom, against lone adatoms": "all 3 methods agree"}, "structures_in_r²SCAN+rVV10": {"surface_cell_ang": [[10.07, 0.0], [-5.04, 8.72]], "flat": {"shape": "a line", "raised_atoms": 0, "distances_between_neighbours_ang": [2.82, 2.87, 2.87], "each_atom's_nearest_in_the_slab_ang": ["W 2.47, W 2.53, W 2.59", "W 2.46, W 2.55, W 2.58", "W 2.46, W 2.55, W 2.58", "W 2.47, W 2.53, W 2.59"], "heights_over_the_clean_slab's_highest_atom_but_H_ang": [1.89, 1.9, 1.9, 1.89], "largest_move_of_a_slab_atom_but_H_ang": 0.07, "bader_charge_e": -2.5, "atoms'_Hirshfeld_moments_muB": [0.0, 0.0, 0.0, 0.0], "moment_of_the_cell_muB": 0.0, "work_function_eV": 3.9, "binding_within_the_cluster_lifted_off_and_frozen_eV": 4.14, "binding_of_that_frozen_cluster_to_the_slab_eV": 20.34, "distance_to_its_periodic_image_ang": 5.0, "atoms_from_its_middle_ang": ["Rh 3.70 -2.14 0.00", "Rh 1.22 -0.70 0.00", "Rh -1.22 0.71 0.00", "Rh -3.71 2.14 0.00"], "nearest_slab_atoms_ang": ["W -0.44 2.13 -1.85", "W 2.06 0.69 -1.85", "W -2.97 3.57 -1.87", "W 4.58 -0.79 -1.87", "W -3.00 0.59 -1.87", "W 2.00 -2.30 -1.87", "W -0.50 -0.87 -1.87", "W 4.56 -3.72 -1.88", "W -5.50 2.08 -1.88", "C 3.72 -2.27 -3.24", "C -3.83 2.08 -3.24", "C -1.31 0.63 -3.25", "C 1.20 -0.82 -3.25"]}, "heaped": {"shape": "three-dimensional", "raised_atoms": 1, "distances_between_neighbours_ang": [2.56, 2.56, 2.57, 2.65, 2.68, 2.7], "each_atom's_nearest_in_the_slab_ang": ["W 2.53, W 2.54, W 2.65", "W 2.53, W 2.53, W 2.68", "W 4.31", "W 2.53, W 2.53, W 2.70"], "heights_over_the_clean_slab's_highest_atom_but_H_ang": [1.96, 1.97, 4.01, 1.97], "largest_move_of_a_slab_atom_but_H_ang": 0.09, "bader_charge_e": -1.49, "atoms'_Hirshfeld_moments_muB": [0.5, 0.5, 1.1, 0.5], "moment_of_the_cell_muB": 2.7, "work_function_eV": 4.3, "binding_within_the_cluster_lifted_off_and_frozen_eV": 8.95, "binding_of_that_frozen_cluster_to_the_slab_eV": 12.42, "distance_to_its_periodic_image_ang": 7.8, "atoms_from_its_middle_ang": ["Rh 0.77 1.35 -0.52", "Rh 0.75 -1.35 -0.51", "Rh 0.02 0.01 1.54", "Rh -1.54 -0.01 -0.51"], "nearest_slab_atoms_ang": ["W -0.89 1.50 -2.43", "W 1.73 -0.01 -2.42", "W -0.89 -1.53 -2.43", "W 1.67 2.91 -2.46", "W 1.67 -2.94 -2.46", "W -3.40 -0.01 -2.46", "C 0.83 1.45 -3.82", "C 0.83 -1.47 -3.82", "C -1.71 -0.01 -3.82"]}}, "lone_adatom": {"binding_against_the_free_atom_eV": {"r²SCAN+rVV10": 5.87, "RPBE": 5.33, "PBEsol": 6.73}, "in_r²SCAN+rVV10": {"each_atom's_nearest_in_the_slab_ang": ["W 2.50, W 2.50, W 2.50"], "heights_over_the_clean_slab's_highest_atom_but_H_ang": [1.86], "largest_move_of_a_slab_atom_but_H_ang": 0.05, "bader_charge_e": -0.65, "atoms'_Hirshfeld_moments_muB": [0.4], "moment_of_the_cell_muB": 1.1, "work_function_eV": 4.6}}, "free_atom's_unpaired_electrons": {"r²SCAN+rVV10": 3.0, "RPBE": 3.0, "PBEsol": 3.0}, "bulk_metal_cohesive_energy_eV": {"r²SCAN+rVV10": 5.79, "RPBE": 4.99, "PBEsol": 6.68}, "clean_slab_in_r²SCAN+rVV10": {"work_function_eV": 5.18}, "other_runs": "Those of the lone adatom, the clean slab and the other references are in this pair's record of two atoms, and each smaller cluster's in its own.", "notes_on_the_results": {"doubts": ["With 4 Rh a learned potential gave a lower structure that came too near its periodic image, such as an endless chain, so a larger cell may hold a lower and longer shape."]}, "run_times": ["relaxations with a learned potential, and not DFT, 5 runs (88 atoms): 1 to 16 s each on one shared H100.", "search for a cluster's structures on the learned potential PET-MAD-S v1.6.0 (88 atoms): 486 s on 8 vCPUs (AMD EPYC).", "search for a cluster's structures on the learned potential PET-OMat-S v1.0.0 (88 atoms): 283 s on 8 vCPUs (AMD EPYC).", "r²SCAN+rVV10 points of a first look at a cluster, in the DFT code, 7 runs (88 atoms): 147 to 545 s each on 8 vCPUs (AMD EPYC, Intel Xeon).", "r²SCAN+rVV10 points of a first look at a cluster (first steps chosen on PET-OMat-S v1.0.0, corrected to them), in the DFT code, 8 runs (88 atoms): 158 to 440 s each on 8 vCPUs (AMD EPYC, Intel Xeon).", "r²SCAN+rVV10 points of a first look at a cluster (first steps chosen on PET-MAD-S v1.6.0, corrected to them), in the DFT code, 3 runs (88 atoms): 156 to 357 s each on 8 vCPUs (AMD EPYC).", "r²SCAN+rVV10 points that relax a cluster (first steps chosen on PET-OMat-S v1.0.0, corrected to them), in the DFT code, 2 runs (88 atoms): 461 to 1,100 s each on 8 vCPUs (AMD EPYC).", "r²SCAN+rVV10 points that relax a cluster, with the search for lower states, in the DFT code (88 atoms): 1,047 s on 16 vCPUs (Intel Xeon).", "r²SCAN+rVV10 points that relax a cluster, with the search for lower states (first steps chosen on PET-MAD-S v1.6.0, corrected to them), in the DFT code (88 atoms): 2,606 s on 16 vCPUs (Intel Xeon).", "RPBE points that relax a cluster, with the search for lower states, in the DFT code (88 atoms): 284 s on 16 vCPUs (AMD EPYC).", "PBEsol points that relax a cluster, with the search for lower states, in the DFT code (88 atoms): 189 s on 16 vCPUs (AMD EPYC).", "r²SCAN+rVV10 single points of a cluster lifted off its slab, with the search for lower states, in the DFT code, 2 runs (4 atoms): 407 to 4,150 s each on 8 vCPUs (Intel Xeon).", "RPBE points that relax a cluster, with the search for lower states (first steps chosen on PET-MAD-S v1.6.0, corrected to them), in the DFT code (88 atoms): 456 s on 16 vCPUs (AMD EPYC).", "PBEsol points that relax a cluster, with the search for lower states (first steps chosen on PET-MAD-S v1.6.0, corrected to them), in the DFT code (88 atoms): 367 s on 16 vCPUs (AMD EPYC)."]}